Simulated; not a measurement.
{"material": "P6₃mc CdS(10-10) on I4₁/amd TbPO₄(100)", "family": "junctions of semiconductors and insulators", "design": {"substrate": "TbPO4", "film": "CdS", "fit": 1}, "method": "One abrupt interface between two stoichiometric slabs in vacuum, at 0 K, with the film strained to the substrate. Indices are on the axes of each space group's standard setting. Each crystal was relaxed beforehand in r²SCAN+rVV10 in VASP. The learned potential PET-MAD ranked its faces and endings, and with D3 chose the arrangement, and but for magnetic metals and some other magnets set the film's thinning and inner displacements and each slab's far face, which DFT holds as they are. r²SCAN+rVV10 in our DFT code (PAW, 480 eV, dipole correction) relaxed up to 6 Å on each side of the interface, and the same atoms of each slab alone, for up to three pairs of endings. The values are those of the pair with the highest work of separation less the cost of its two cuts, which is the potential's less what the bare slabs gain in DFT. Band edges are those of the unstrained bulk crystals in HSE06, plus any spin–orbit shift from r²SCAN in VASP, lined up by the atoms' potentials in each slab's middle, and followed to the interface along any field there.", "check_against_measurements": {"summary": "The valence offsets were compared with published measurements on 103 pairs, whatever face was measured, and the conduction offsets on 40, many of them derived from measured gaps. They were 0.91 and 0.93 eV off (root mean square). Half of the valence offsets were within 0.38 eV, but 19 missed by over 1 eV, and the worst by 3.9 eV. Sorted afterwards, those with a face that is said to be made neutral by a partly filled plane, or with a warning of a field, did no better than predicting no change, and those with a gap of over 6 eV were about 1.2 eV off. The work and the dipole are unchecked. About a fifth of the library was added after this comparison: most of its magnets, ordered alloys and semimetals, every crystal of over 24 atoms, and those with Pr, Nd or a noble gas.", "properties": {"valence offset": {"bar": "missed, with a mean error in a change of 0.92 eV, against a bar of 0.35 and 1.76 for predicting no change", "least_change_taken_as_resolved": "0.95 eV"}, "conduction offset": {"bar": "missed, with a mean error in a change of 0.70 eV, against a bar of 0.35 and 1.42 for predicting no change", "least_change_taken_as_resolved": "0.95 eV"}}}, "known_limit": "Where our DFT code holds a lanthanide's 4f shell in the core, it uses pslibrary's PAW files with an added f projector. That projector was set by agreement with VASP, so a repeat in VASP isn't wholly independent.", "warnings": ["The 4f electrons of Tb are held in the core, as for a trivalent atom, by pslibrary's PAW files with an added f projector that was set by agreement with VASP.", "Nothing tests how far the two crystals would react in time, or whether this interface could be grown. Other faces, endings or oxygen contents can give very different values."], "substrate": {"formula": "TbPO4", "space_group": "I4_1/amd", "lattice_lengths_A": [6.882, 6.882, 6.04], "face": "(100)", "cells_in_the_ending": 1, "outer_planes_before_relaxing": "O₂, Tb₂P₂O₄ at 1.2 Å, O₂ at 2.4 Å", "on_the_relaxed_bare_face": "each element's outermost atom lies at a depth of 0.0 Å for O, 1.1 Å for P and 1.2 Å for Tb", "hse06_gap_eV": 7.91, "r2scan_rvv10_gap_without_spin_orbit_coupling_eV": 6.7, "spin_orbit_coupling_included": true, "bare_ionisation_energy_eV": 8.78, "bare_electron_affinity_eV": 0.87}, "film": {"formula": "CdS", "space_group": "P6_3mc", "lattice_lengths_A": [4.149, 4.149, 6.761], "face": "(10-10)", "cells_in_the_ending": 1, "outer_planes_before_relaxing": "CdS, CdS at 1.2 Å", "on_the_relaxed_bare_face": "each element's outermost atom lies at a depth of 0.0 Å for S and 0.8 Å for Cd", "note": "The lattice lengths are the unstrained crystal's, and the bare levels the strained film's.", "hse06_gap_eV": 2.19, "r2scan_rvv10_gap_without_spin_orbit_coupling_eV": 1.59, "spin_orbit_coupling_included": true, "bare_ionisation_energy_eV": 6.76, "bare_electron_affinity_eV": 4.56}, "fit": "3 cells of CdS(10-10) on 2 of TbPO₄(100), with [0001] along [010], in 83.1 Å² and 216 atoms; the film is strained by +1.8% and −3.0% in the plane and +0.8% along its normal", "values": {"valence_offset_eV": 2.44, "conduction_offset_eV": -3.28, "work_of_separation_J_per_m2": 0.39, "shortest_distance_across_A": 2.33, "interface_dipole_eV": 0.42, "alignment": "straddling (type I), with the lower conduction edge in CdS and the higher valence edge in CdS"}, "standard_errors": {}, "definitions": {"valence_offset_eV": "The film's valence edge less the substrate's.", "conduction_offset_eV": "The film's conduction edge less the substrate's.", "work_of_separation_J_per_m2": "The energy to part the interface into two relaxed slabs, with the film still strained.", "shortest_distance_across_A": "The shortest distance between an atom of the substrate and one of the film.", "interface_dipole_eV": "How far joining raises the film's levels against the substrate's, from where a common vacuum level puts them."}, "search": ["the learned potential PET-MAD, with D3's dispersion, relaxed 32 placings, and has a work of separation of 0.36 J/m² for this one", "TbPO₄ ends, before relaxing and in one cell of its face, in O₂, Tb₂P₂O₄ at 1.2 Å, O₂ at 2.4 Å", "CdS ends, before relaxing and in one cell of its face, in CdS, CdS at 1.2 Å", "the potential has no spin, and was given Y in place of Tb"], "other_endings": [], "bonding": "shortest distance across 2.33 Å (Cd–O, the film's atom first); contacts within 1.17 times their covalent radii and 0.7 Å of both atoms' shortest: Cd–O 1.2 per nm² at 2.33 Å, S–Tb 2.4 per nm² at 3.20–3.23 Å, Cd–Tb 1.2 per nm² at 3.83 Å", "structure": {"cell_A": [[0.0, 6.882, 0.0], [-12.08, 0.0, 0.0], [0.0, 0.0, 56.0]], "symbols": "O O Tb Tb P P O O O O O O O O Tb Tb P P O O O O O O O O Tb Tb P P O O O O O O O O Tb Tb P P O O O O O O O O Tb Tb P P O O O O O O O O Tb Tb P P O O O O O O O O Tb Tb P P O O O O O O O O Tb Tb P P O O O O O O O O Tb Tb P P O O O O O O O O Tb Tb P P O O O O O O O O Tb Tb P P O O O O O O O O Tb Tb P P O O O O O O Cd S Cd S Cd S Cd S Cd S Cd S Cd S Cd S Cd S Cd S Cd S Cd S Cd S Cd S Cd S Cd S Cd S Cd S Cd S Cd S Cd S Cd S Cd S Cd S Cd S Cd S Cd S Cd S Cd S Cd S Cd S Cd S Cd S Cd S Cd S Cd S", "substrate_atoms": 144, "positions_from_the_learned_potential_A": [[-0.99, 3.44, 7.52], [-0.52, 6.88, 7.52], [-4.63, 6.88, 8.76], [-2.92, 3.44, 8.76], [-6.02, 3.44, 8.64], [-1.53, 6.88, 8.64], [-5.01, 2.25, 8.63], [-2.54, 1.19, 8.63], [-5.02, 4.63, 8.63], [-2.54, 5.69, 8.63], [-0.64, 6.88, 9.93], [-0.87, 3.44, 9.93], [-4.0, 6.88, 10.94], [-3.55, 3.44, 10.94], [-1.49, 3.44, 12.14], [-6.06, 0.0, 12.14], [-3.03, 6.88, 12.14], [-4.52, 3.44, 12.14], [-2.07, 5.68, 12.14], [-5.48, 4.65, 12.14], [-2.07, 1.21, 12.14], [-5.48, 2.23, 12.14], [-3.57, 3.44, 13.35], [-3.98, 6.88, 13.35], [-0.96, 3.44, 14.38], [-0.55, 0.0, 14.38], [-4.53, 0.0, 15.58], [-3.02, 3.44, 15.58], [-6.04, 3.44, 15.58], [-1.51, 0.0, 15.58], [-5.08, 2.24, 15.58], [-2.47, 1.2, 15.58], [-5.08, 4.65, 15.58], [-2.47, 5.68, 15.58], [-0.55, 0.0, 16.79], [-0.96, 3.44, 16.79], [-3.98, 0.0, 17.82], [-3.57, 3.44, 17.82], [-1.51, 3.44, 19.03], [-6.04, 0.0, 19.03], [-3.02, 0.0, 19.03], [-4.53, 3.44, 19.03], [-2.06, 5.68, 19.03], [-5.49, 4.65, 19.03], [-2.06, 1.2, 19.03], [-5.49, 2.24, 19.03], [-3.57, 3.44, 20.23], [-3.98, 6.88, 20.23], [-0.96, 3.44, 21.26], [-0.55, 0.0, 21.26], [-4.52, 6.88, 22.46], [-3.02, 3.44, 22.46], [-6.04, 3.45, 22.46], [-1.5, 6.87, 22.47], [-5.09, 2.24, 22.49], [-2.46, 1.2, 22.5], [-5.09, 4.65, 22.45], [-2.46, 5.67, 22.46], [-0.52, 6.85, 23.67], [-0.97, 3.42, 23.68], [-3.95, 6.74, 24.7], [-3.6, 3.57, 24.68], [-1.6, 3.37, 25.9], [-5.98, 0.05, 25.91], [-2.99, 6.84, 25.91], [-4.56, 3.46, 25.9], [-1.98, 5.67, 26.04], [-5.58, 4.63, 26.05], [-2.03, 1.16, 25.76], [-5.52, 2.26, 25.73], [-3.62, 3.39, 27.09], [-3.94, 0.03, 27.1], [-7.03, 3.44, 7.52], [-6.56, 6.88, 7.52], [-10.67, 6.88, 8.76], [-8.96, 3.44, 8.76], [-12.06, 3.44, 8.64], [-7.57, 6.88, 8.64], [-11.05, 2.25, 8.63], [-8.58, 1.19, 8.63], [-11.06, 4.63, 8.63], [-8.58, 5.69, 8.63], [-6.68, 6.88, 9.93], [-6.91, 3.44, 9.93], [-10.04, 6.88, 10.94], [-9.59, 3.44, 10.94], [-7.53, 3.44, 12.14], [-0.02, 0.0, 12.14], [-9.07, 6.88, 12.14], [-10.56, 3.44, 12.14], [-8.11, 5.68, 12.14], [-11.52, 4.65, 12.14], [-8.11, 1.21, 12.14], [-11.52, 2.23, 12.14], [-9.61, 3.44, 13.35], [-10.02, 6.88, 13.35], [-7.0, 3.44, 14.38], [-6.59, 0.0, 14.38], [-10.57, 0.0, 15.58], [-9.06, 3.44, 15.58], [0.0, 3.44, 15.58], [-7.55, 0.0, 15.58], [-11.12, 2.24, 15.58], [-8.51, 1.2, 15.58], [-11.12, 4.65, 15.58], [-8.51, 5.68, 15.58], [-6.59, 0.0, 16.79], [-7.0, 3.44, 16.79], [-10.02, 0.0, 17.82], [-9.61, 3.44, 17.82], [-7.55, 3.44, 19.03], [0.0, 0.0, 19.03], [-9.06, 0.0, 19.03], [-10.57, 3.44, 19.03], [-8.1, 5.68, 19.03], [-11.53, 4.65, 19.03], [-8.1, 1.2, 19.03], [-11.53, 2.24, 19.03], [-9.61, 3.44, 20.23], [-10.02, 6.88, 20.23], [-7.0, 3.44, 21.26], [-6.59, 0.0, 21.26], [-10.55, 6.88, 22.45], [-9.07, 3.44, 22.44], [-0.01, 3.43, 22.47], [-7.54, 0.0, 22.47], [-11.13, 2.23, 22.46], [-8.5, 1.21, 22.47], [-11.13, 4.64, 22.47], [-8.5, 5.68, 22.47], [-6.58, 0.01, 23.68], [-7.02, 3.47, 23.66], [-9.95, 6.87, 24.66], [-9.67, 3.44, 24.66], [-7.62, 3.42, 25.82], [-11.99, 6.88, 25.86], [-9.05, 6.83, 25.94], [-10.6, 3.48, 25.9], [-7.99, 5.69, 25.91], [-11.65, 4.62, 25.89], [-8.11, 1.19, 25.99], [-11.52, 2.24, 25.98], [-9.59, 3.65, 27.03], [-10.05, 6.69, 27.05], [-1.72, 0.54, 47.69], [-1.73, 5.15, 48.48], [-11.79, 4.44, 47.18], [-11.79, 1.85, 47.02], [-3.74, 0.98, 44.61], [-3.74, 5.32, 44.74], [-1.72, 4.47, 43.46], [-1.72, 1.93, 43.44], [-1.72, 1.03, 41.06], [-1.72, 5.37, 41.08], [-11.79, 4.47, 39.84], [-11.79, 1.93, 39.82], [-3.74, 1.03, 37.44], [-3.74, 5.37, 37.46], [-1.72, 4.47, 36.21], [-1.72, 1.93, 36.19], [-1.72, 1.03, 33.82], [-1.72, 5.37, 33.84], [-11.78, 4.5, 32.6], [-11.81, 1.96, 32.67], [-3.73, 0.87, 29.41], [-3.8, 5.36, 30.36], [-1.84, 4.07, 29.69], [-1.51, 1.86, 28.77], [-5.75, 0.54, 47.69], [-5.75, 5.15, 48.48], [-3.74, 4.44, 47.18], [-3.74, 1.85, 47.02], [-7.76, 0.98, 44.61], [-7.76, 5.32, 44.74], [-5.75, 4.47, 43.46], [-5.75, 1.93, 43.44], [-5.75, 1.03, 41.06], [-5.75, 5.37, 41.08], [-3.74, 4.47, 39.84], [-3.74, 1.93, 39.82], [-7.76, 1.03, 37.44], [-7.76, 5.37, 37.46], [-5.75, 4.47, 36.21], [-5.75, 1.93, 36.19], [-5.75, 1.03, 33.82], [-5.75, 5.37, 33.84], [-3.75, 4.28, 32.77], [-3.73, 1.81, 32.39], [-7.77, 0.87, 30.39], [-7.68, 5.22, 30.16], [-5.6, 3.94, 29.47], [-6.02, 1.65, 28.77], [-9.77, 0.54, 47.69], [-9.78, 5.15, 48.48], [-7.77, 4.44, 47.18], [-7.76, 1.85, 47.02], [-11.79, 0.98, 44.61], [-11.79, 5.32, 44.74], [-9.78, 4.47, 43.46], [-9.78, 1.93, 43.44], [-9.78, 1.03, 41.06], [-9.78, 5.37, 41.08], [-7.76, 4.47, 39.84], [-7.76, 1.93, 39.82], [-11.79, 1.03, 37.44], [-11.79, 5.37, 37.46], [-9.78, 4.47, 36.21], [-9.78, 1.93, 36.19], [-9.78, 1.03, 33.82], [-9.78, 5.37, 33.84], [-7.76, 4.47, 32.59], [-7.75, 1.94, 32.67], [-11.82, 1.0, 30.35], [-11.84, 5.34, 30.18], [-9.8, 4.17, 29.28], [-9.76, 1.74, 29.34]], "relaxed_positions_A": [[-0.99, 3.44, 7.52], [-0.52, 6.88, 7.52], [-4.63, 6.88, 8.76], [-2.92, 3.44, 8.76], [-6.02, 3.44, 8.64], [-1.53, 6.88, 8.64], [-5.01, 2.25, 8.63], [-2.54, 1.19, 8.63], [-5.02, 4.63, 8.63], [-2.54, 5.69, 8.63], [-0.64, 6.88, 9.93], [-0.87, 3.44, 9.93], [-4.0, 6.88, 10.94], [-3.55, 3.44, 10.94], [-1.49, 3.44, 12.14], [-6.06, 0.0, 12.14], [-3.03, 6.88, 12.14], [-4.52, 3.44, 12.14], [-2.07, 5.68, 12.14], [-5.48, 4.65, 12.14], [-2.07, 1.21, 12.14], [-5.48, 2.23, 12.14], [-3.57, 3.44, 13.35], [-3.98, 6.88, 13.35], [-0.96, 3.44, 14.38], [-0.55, 0.0, 14.38], [-4.53, 0.0, 15.58], [-3.02, 3.44, 15.58], [-6.04, 3.44, 15.58], [-1.51, 0.0, 15.58], [-5.08, 2.24, 15.58], [-2.47, 1.2, 15.58], [-5.08, 4.65, 15.58], [-2.47, 5.68, 15.58], [-0.55, 0.0, 16.79], [-0.96, 3.44, 16.79], [-3.98, 0.0, 17.82], [-3.57, 3.44, 17.82], [-1.51, 3.44, 19.03], [-6.04, 0.0, 19.03], [-3.02, 0.0, 19.03], [-4.53, 3.44, 19.03], [-2.06, 5.68, 19.03], [-5.49, 4.65, 19.03], [-2.06, 1.2, 19.03], [-5.49, 2.24, 19.03], [-3.57, 3.44, 20.23], [-3.98, 6.88, 20.23], [-0.96, 3.44, 21.26], [-0.55, 0.0, 21.26], [-4.52, 6.88, 22.48], [-3.02, 3.44, 22.47], [-6.05, 3.45, 22.47], [-1.5, 6.87, 22.48], [-5.09, 2.24, 22.49], [-2.46, 1.2, 22.5], [-5.09, 4.65, 22.46], [-2.46, 5.67, 22.47], [-0.52, 6.85, 23.67], [-0.97, 3.42, 23.69], [-3.96, 6.72, 24.72], [-3.6, 3.59, 24.7], [-1.59, 3.37, 25.93], [-5.98, 0.05, 25.94], [-2.99, 6.83, 25.93], [-4.56, 3.46, 25.92], [-1.98, 5.67, 26.07], [-5.58, 4.63, 26.08], [-2.04, 1.16, 25.75], [-5.51, 2.26, 25.72], [-3.62, 3.39, 27.11], [-3.94, 0.03, 27.12], [-7.03, 3.44, 7.52], [-6.56, 6.88, 7.52], [-10.67, 6.88, 8.76], [-8.96, 3.44, 8.76], [-12.06, 3.44, 8.64], [-7.57, 6.88, 8.64], [-11.05, 2.25, 8.63], [-8.58, 1.19, 8.63], [-11.06, 4.63, 8.63], [-8.58, 5.69, 8.63], [-6.68, 6.88, 9.93], [-6.91, 3.44, 9.93], [-10.04, 6.88, 10.94], [-9.59, 3.44, 10.94], [-7.53, 3.44, 12.14], [-0.02, 0.0, 12.14], [-9.07, 6.88, 12.14], [-10.56, 3.44, 12.14], [-8.11, 5.68, 12.14], [-11.52, 4.65, 12.14], [-8.11, 1.21, 12.14], [-11.52, 2.23, 12.14], [-9.61, 3.44, 13.35], [-10.02, 6.88, 13.35], [-7.0, 3.44, 14.38], [-6.59, 0.0, 14.38], [-10.57, 0.0, 15.58], [-9.06, 3.44, 15.58], [0.0, 3.44, 15.58], [-7.55, 0.0, 15.58], [-11.12, 2.24, 15.58], [-8.51, 1.2, 15.58], [-11.12, 4.65, 15.58], [-8.51, 5.68, 15.58], [-6.59, 0.0, 16.79], [-7.0, 3.44, 16.79], [-10.02, 0.0, 17.82], [-9.61, 3.44, 17.82], [-7.55, 3.44, 19.03], [0.0, 0.0, 19.03], [-9.06, 0.0, 19.03], [-10.57, 3.44, 19.03], [-8.1, 5.68, 19.03], [-11.53, 4.65, 19.03], [-8.1, 1.2, 19.03], [-11.53, 2.24, 19.03], [-9.61, 3.44, 20.23], [-10.02, 6.88, 20.23], [-7.0, 3.44, 21.26], [-6.59, 0.0, 21.26], [-10.55, 6.88, 22.47], [-9.07, 3.44, 22.45], [-0.01, 3.43, 22.48], [-7.54, 0.01, 22.48], [-11.13, 2.23, 22.47], [-8.5, 1.21, 22.47], [-11.13, 4.64, 22.48], [-8.49, 5.68, 22.47], [-6.58, 0.01, 23.69], [-7.02, 3.47, 23.67], [-9.95, 6.87, 24.68], [-9.67, 3.44, 24.67], [-7.61, 3.42, 25.85], [-12.0, 6.88, 25.88], [-9.05, 6.83, 25.95], [-10.6, 3.48, 25.91], [-7.99, 5.69, 25.92], [-11.65, 4.62, 25.9], [-8.12, 1.19, 26.0], [-11.52, 2.24, 25.99], [-9.6, 3.66, 27.05], [-10.05, 6.68, 27.07], [-1.72, 0.55, 47.68], [-1.73, 5.16, 48.47], [-11.79, 4.45, 47.18], [-11.79, 1.86, 47.01], [-3.74, 0.99, 44.61], [-3.74, 5.33, 44.74], [-1.73, 4.49, 43.45], [-1.72, 1.94, 43.43], [-1.72, 1.04, 41.06], [-1.73, 5.38, 41.08], [-11.79, 4.49, 39.83], [-11.79, 1.94, 39.81], [-3.74, 1.04, 37.44], [-3.74, 5.38, 37.46], [-1.73, 4.49, 36.21], [-1.72, 1.94, 36.19], [-1.72, 1.04, 33.81], [-1.73, 5.38, 33.83], [-11.78, 4.5, 32.61], [-11.81, 1.98, 32.67], [-3.73, 0.92, 29.43], [-3.8, 5.37, 30.35], [-1.84, 4.08, 29.68], [-1.5, 1.86, 28.75], [-5.75, 0.55, 47.68], [-5.75, 5.16, 48.47], [-3.74, 4.45, 47.18], [-3.74, 1.86, 47.01], [-7.76, 0.99, 44.61], [-7.77, 5.33, 44.74], [-5.75, 4.49, 43.45], [-5.75, 1.94, 43.43], [-5.75, 1.04, 41.06], [-5.75, 5.38, 41.08], [-3.74, 4.49, 39.83], [-3.74, 1.94, 39.81], [-7.76, 1.04, 37.44], [-7.77, 5.38, 37.46], [-5.75, 4.49, 36.21], [-5.75, 1.94, 36.19], [-5.75, 1.04, 33.81], [-5.75, 5.38, 33.83], [-3.75, 4.3, 32.76], [-3.73, 1.82, 32.36], [-7.77, 0.89, 30.39], [-7.66, 5.24, 30.13], [-5.59, 3.98, 29.41], [-6.03, 1.68, 28.74], [-9.78, 0.55, 47.68], [-9.78, 5.16, 48.47], [-7.77, 4.45, 47.18], [-7.76, 1.86, 47.01], [-11.79, 0.99, 44.61], [-11.79, 5.33, 44.74], [-9.78, 4.49, 43.45], [-9.78, 1.94, 43.43], [-9.78, 1.04, 41.06], [-9.78, 5.38, 41.08], [-7.77, 4.49, 39.83], [-7.76, 1.94, 39.81], [-11.79, 1.04, 37.44], [-11.79, 5.38, 37.46], [-9.78, 4.49, 36.21], [-9.78, 1.94, 36.19], [-9.78, 1.04, 33.81], [-9.78, 5.38, 33.83], [-7.76, 4.49, 32.58], [-7.75, 1.96, 32.66], [-11.81, 1.0, 30.36], [-11.84, 5.34, 30.19], [-9.8, 4.17, 29.32], [-9.77, 1.74, 29.3]], "largest_force_eV_per_A": 0.018}, "run_times": ["structure search with the learned potential PET-MAD and D3 (216 atoms): 635 s on 16 vCPUs (Intel Xeon).", "r²SCAN+rVV10 potentials and edges of a bulk crystal in our DFT code, 2 runs (4 to 12 atoms): 5 s each on 16 vCPUs (AMD EPYC, Intel Xeon).", "HSE06 band edges of a bulk crystal in our DFT code (12 atoms): 36 s on 16 vCPUs (AMD EPYC).", "HSE06 band edges of a bulk crystal in our DFT code (4 atoms): 23 s on 16 vCPUs (Intel Xeon).", "r²SCAN+rVV10 relaxation of a slab in our DFT code, 3 runs (72 to 216 atoms): 63 to 757 s each on 16 vCPUs (AMD EPYC, Intel Xeon).", "r²SCAN+rVV10 single point of a slab in our DFT code, 3 runs (72 to 216 atoms): 75 to 243 s each on 16 vCPUs (AMD EPYC, Intel Xeon)."]}